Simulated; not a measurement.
{"formula": "LiBrF4", "space_group": "C2/c", "property": "effective masses", "method": {"name": "r²SCAN without spin–orbit coupling or phonons, as the bare bands' conductivity masses, averaged over each edge's carriers at 300 K", "program": "The DFT code and BoltzTraP2 26.3.1", "known_error": "We have no test on bands as narrow as its holes', whose masses depend strongly on the functional, and whose real carriers often hop as small polarons, while in our tests the electrons' masses of 12 semiconductors were 8% off HSE06's."}, "notes": ["A carrier's mass is the harmonic mean over directions.", "The distance to the next band is the least at one k-point, among the states within 0.1 eV of the edge.", "A density-of-states mass gives the effective density of states at 300 K, and can lie under the conductivity mass where a band isn't parabolic.", "Coordinates of k are in the reciprocal axes of the conventional cell.", "The remaining notes are on the crystal's structure and ground state.", "The gap of a halide in r²SCAN is typically 25 to 35% too narrow, by our tests."], "caution": "The crystal's structure or ground state is in some doubt; see the notes after the results.", "values": {"electron_mass_mₑ": 2.1, "electron_masses_by_direction_mₑ": {"at 29° from the normal to the ab plane": 1.5, "along b": 2.0, "at 10° from [10−1]": 4.2}, "electron_density_of_states_mass_mₑ": 2.1, "effective_density_of_conduction_states_at_300_K_per_cm3": 7.6e+19, "conduction_bottom_at": "zone-boundary point k = (1, 0, 0)", "distance_to_the_next_conduction_band_eV": 0.18, "hole_mass_mₑ": 12, "hole_masses_by_direction_mₑ": {"at 22° from the normal to the ab plane": 9.7, "along b": 12, "at 3° from [10−1]": 16}, "hole_density_of_states_mass_mₑ": 9.5, "effective_density_of_valence_states_at_300_K_per_cm3": 7.3e+20, "valence_top_at": "zone-boundary point k = (1, 0, 0)", "distance_to_the_next_valence_band_eV": 0.03}, "structure": {"cell": {"a": 10.55, "b": 7.359, "c": 4.811, "beta": 115.98}, "sites": [["Li", "4e", 0, 0.13, 0.25], ["Br", "4c", 0.25, 0.25, 0], ["F", "8f", 0.1182, 0.0876, 0.697], ["F", "8f", 0.12, 0.3011, 0.1668]], "relaxed_in": "r²SCAN", "starting_structure": "a guess, made by putting other elements into another crystal's structure, and relaxing or resizing it with learned potentials"}, "ground_state": {"method": "r²SCAN", "program": "dft", "energy_above_hull_meV_per_atom": 0, "magnetic_order": "none"}, "notes_on_the_results": {"notes": ["The remaining notes are on the crystal's structure and ground state.", "Learned potentials relaxed some other structures of this formula and put them higher, and DFT didn't calculate them, so one may still be lower."]}, "run_times": {"this_property": ["r²SCAN single point with band energies (12 atoms, 72 k-points, bands at 84 k-points): 24 s on 4 vCPUs (Intel Xeon).", "r²SCAN single point with band energies, 4 runs (12 atoms, 72 k-points): from 8 s (bands at 320 k-points) to 16 s (bands at 285 k-points) on 16 vCPUs (Intel Xeon), summing to 49 s.", "BoltzTraP2, band interpolation and Boltzmann transport (12 atoms, 4 bands, 618 irreducible k-points): 6 s on 4 vCPUs (Intel Xeon).", "Together these used 15 vCPU-minutes."]}}